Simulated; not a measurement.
{"property": "local vibrational modes of a defect", "host": "4H-SiC", "formula": "SiC", "defect": "P on a site of Si paired with an interstitial N", "symbol": "P_Si–N_i", "charge": "0", "space_group_of_the_host": "P6_3mc", "series": ["Local modes of an interstitial N paired with another defect, in 4H-SiC", "Local modes of P_Si–N_i in 4H-SiC, by charge", "Local modes of P_Si–N_i(0) across hosts"], "method": "Every value is calculated by DFT, and not measured, in the plane-wave PAW program VASP 6.6.1, and is in the meta-GGA r²SCAN unless it's under another method's name. The cell has 96 sites, on the lattice of r²SCAN in our DFT code, with one mean-value k-point, a cutoff of 500 eV and the PAW files C_GW_new, N_GW_new, P_GW and Si. Each run began with a rough one in PBEsol. The form and spin that it starts from were the lowest at this charge in HSE06, in a search of many sites, shapes and spins in our DFT code, on an earlier build, in which this charge is stable for some Fermi levels. That leaves out states whose carrier spreads into the host's bands. Such a search misses a lower form in about 4% of cases. r²SCAN relaxed that start, and moved each light atom (N#1 and P#2) by ±0.02 Å along three axes. The other force constants began as the perfect supercell's in r²SCAN, with guessed springs for new bonds. Those that a local mode needs were then calculated, by further moves along it, until at least 95% of it lay along calculated moves. That analysis is by our own code. To compare methods, the screened hybrid HSE06 and the GGAs PBEsol and RPBE were each set to relax the defect in that cell, and to move it there along the highest of those modes, up to three (only the highest of a degenerate set), allowing for a small change in their shape. All keep that one lattice. Each method's own would change its values. There is no dispersion term, spin–orbit coupling, temperature or zero-point expansion of the lattice.", "lab_check": "For modes of heavier atoms, r²SCAN passed a check against 45 measured lines in semiconductors, with none in an oxide. It found no mode for one. Its harmonic values of the rest were 2.0% off on average and 9% at worst, and its changes between defects in one host were 8% off, with the right sign in 269 of the 270 that were over 3%. HSE06 was about 2% off, and PBEsol and RPBE 3 to 4% too low. Over both H and heavier atoms, 45 isotope shifts were 4.6% off. Most of the measured lines were read in abstracts, reviews and tables, and no mode in a gap of the host's bands was among them.", "known_error": "In 95 defects in oxides, nitrides and other crystals with wide gaps, a cell of about twice this size changed local modes by 0.5% on average and 2.6% at most, but for one that relaxed otherwise. A 2×2×2 k-mesh changed those of about 120 defects by 0.2% on average and 3% at most. Harder PAW files at 950 eV changed 115 defects' modes by 0.5% on average and 7% at most. Moving every atom changed three defects' by at most 0.2%. A mode near a band's edge can count as local in one cell and not in another, and one can be missed if it's weakly localised, above all in a gap, or if it lies mostly on a displaced neighbour. Under 1,000 cm⁻¹ HSE06's values, which come from its forces, are now and then rough. ", "definitions": "A local mode here lies outside the perfect crystal's phonon bands (over 1% above their top, or in a gap and 2.5% clear of them), and has at least 30% of its kinetic energy on the light atoms and their neighbours. The defect's other atoms may have modes of their own, which are given apart, and only where they were calculated and lie over 2% above the bands. The point group is that of the atoms within about 3 Å of the defect, to 0.05 Å. Modes that it makes degenerate are given as one, at their mean, since the cell's shape and its k-points can split them, and can lower the point group too. Wavenumbers are harmonic unless they're called anharmonic, and are for each element's commonest isotope. Whether a mode shows in infrared absorption or Raman scattering isn't calculated. A light atom's force constants and own wavenumbers are with every other atom held, along its three principal axes, and aren't lines of a spectrum. Its quartiles are those of the wavenumbers among which its kinetic energy along that axis is shared once all atoms move. Inside the host's bands these are rough, since they rest mostly on the perfect crystal's force constants, and are no sharp lines. A small v is a vacancy.", "structure_in_r²SCAN": {"shape": "One N lies between the sites, with 1 C at 1.42 Å, 1 P at 1.57 Å and 1 Si at 1.97 Å. One P lies 0.40 Å from a 4-fold site of Si, with 1 N at 1.57 Å and 3 C at 1.80 to 1.82 Å. Those two atoms are 1.57 Å apart.", "point_group": "Cs", "atoms_Å": {"N#1": "0.000 0.000 0.000", "P#2": "-0.008 -1.563 -0.103", "C#3": "-0.012 0.976 -1.033", "C#4": "1.487 -2.168 -0.896", "C#5": "-1.506 -2.164 -0.896", "C#6": "-0.010 -1.504 1.715", "Si#7": "-0.009 0.462 1.915", "C#8": "-0.009 0.531 4.009"}, "largest_force_left_eV/Å": 0.003}, "electrons_in_r²SCAN": {"net_spin_μB": 0, "least_gap_within_one_spin_at_the_k_point_eV": 2.77, "energies_of_other_net_spins_above_it_unrelaxed_eV": {"2 μB": 2.8}}, "top_of_the_host's_phonon_bands_in_r²SCAN": "956 cm⁻¹, from the force constants of a perfect cell of 160 sites. Those lack the long-range field of the longest longitudinal optical waves, which may lie higher, or in a gap. Without that field a gap among the optical bands can also close, and a mode in it then isn't listed.", "local_modes": [{"r²SCAN_wavenumber_cm⁻¹": 1378, "degeneracy": 1, "lies": "44% above the host's phonon bands", "motion": "N#1 moves to and fro between C#3 and P#2, lengthening one distance as it shortens the other: an asymmetric stretch.", "shares_of_its_kinetic_energy": {"N#1": 0.69, "C#3": 0.23, "P#2": 0.07}, "moves_for_a_longest_of_1": {"N#1": "0.00 -0.94 0.35", "P#2": "0.00 0.21 0.03", "C#3": "-0.01 0.39 -0.48", "C#6": "0.00 0.09 -0.12"}, "changes_of_bonds_with_those_moves": {"N#1–C#3": 1.52, "N#1–P#2": -1.12, "N#1–Si#7": -0.13, "P#2–C#6": -0.15}, "direction_of_N#1's_move": "69° from the c axis", "isotopes_in_r²SCAN": [{"change": "¹⁵N in place of ¹⁴N at N#1", "wavenumber_cm⁻¹": 1347, "shift_cm⁻¹": -31.7}, {"change": "¹³C in place of ¹²C at C#3", "wavenumber_cm⁻¹": 1367, "shift_cm⁻¹": -11.6}], "by_method_cm⁻¹": {"r²SCAN": 1378, "HSE06": 1411, "PBEsol": 1360, "RPBE": 1350}, "methods'_range_as_%_of_their_mean": 4.5}, {"r²SCAN_wavenumber_cm⁻¹": 1002, "degeneracy": 1, "lies": "5% above the host's phonon bands, but so near them that the longest longitudinal optical waves, which the cell lacks, may reach it", "shares_of_its_kinetic_energy": {"C#3": 0.42, "N#1": 0.28, "P#2": 0.13}, "moves_for_a_longest_of_1": {"N#1": "0.00 0.53 0.53", "P#2": "0.00 -0.34 -0.04", "C#3": "0.00 0.21 -0.98"}, "changes_of_bonds_with_those_moves": {"N#1–C#3": 0.87, "N#1–P#2": 0.91, "N#1–Si#7": -0.61, "P#2–C#4": -0.17, "P#2–C#5": -0.17}, "direction_of_N#1's_move": "45° from the c axis", "isotopes_in_r²SCAN": [{"change": "¹⁵N in place of ¹⁴N at N#1", "wavenumber_cm⁻¹": 993, "shift_cm⁻¹": -9.0}, {"change": "¹³C in place of ¹²C at C#3", "wavenumber_cm⁻¹": 987, "shift_cm⁻¹": -15.8}], "by_method_cm⁻¹": {"r²SCAN": 1002, "HSE06": 1014, "PBEsol": 984, "RPBE": 983}, "methods'_range_as_%_of_their_mean": 3.0}, {"r²SCAN_wavenumber_cm⁻¹": 670, "degeneracy": 1, "lies": "in the gap between the host's phonon bands, from 627 to 740 cm⁻¹", "motion": "It's mostly a motion of other atoms, with under a tenth of its kinetic energy on N#1 and P#2.", "shares_of_its_kinetic_energy": {"C#6": 0.42, "C#8": 0.17, "P#2": 0.07, "Si#7": 0.03}, "moves_for_a_longest_of_1": {"N#1": "0.00 -0.02 0.18", "P#2": "0.00 0.03 -0.25", "C#3": "0.00 -0.16 0.07", "C#4": "0.05 0.04 -0.12", "C#5": "-0.05 0.04 -0.10", "C#6": "-0.01 0.77 0.64", "Si#7": "0.00 -0.17 -0.04", "C#8": "0.00 0.01 -0.64"}, "changes_of_bonds_with_those_moves": {"N#1–Si#7": -0.25, "P#2–C#6": 0.91}, "isotopes_in_r²SCAN": [{"change": "¹³C in place of ¹²C at C#6", "wavenumber_cm⁻¹": 661, "shift_cm⁻¹": -8.5}], "by_method_cm⁻¹": {"r²SCAN": 670, "HSE06": 683, "PBEsol": 664, "RPBE": 668}, "methods'_range_as_%_of_their_mean": 2.8}], "light_atoms_in_r²SCAN": [{"atom": "N#1", "neighbours_Å": {"C#3": 1.421, "P#2": 1.567, "Si#7": 1.97}, "principal_axes": [{"axis": "0.00 0.96 -0.27", "force_constant_eV/Å²": 73.2, "own_wavenumber_cm⁻¹": 1192, "quartiles_cm⁻¹": [1000, 1380, 1380]}, {"axis": "-0.01 -0.27 -0.96", "force_constant_eV/Å²": 25.7, "own_wavenumber_cm⁻¹": 706, "quartiles_cm⁻¹": [530, 600, 910]}, {"axis": "1.00 0.00 -0.01", "force_constant_eV/Å²": 4.3, "own_wavenumber_cm⁻¹": 289, "quartiles_cm⁻¹": [200, 200, 300]}]}, {"atom": "P#2", "neighbours_Å": {"N#1": 1.567, "C#4": 1.797, "C#5": 1.799, "C#6": 1.819}, "principal_axes": [{"axis": "0.00 0.99 0.10", "force_constant_eV/Å²": 55.9, "own_wavenumber_cm⁻¹": 701, "quartiles_cm⁻¹": [360, 510, 840]}, {"axis": "0.90 0.04 -0.44", "force_constant_eV/Å²": 30.5, "own_wavenumber_cm⁻¹": 518, "quartiles_cm⁻¹": [330, 430, 590]}, {"axis": "-0.44 0.09 -0.89", "force_constant_eV/Å²": 30.4, "own_wavenumber_cm⁻¹": 517, "quartiles_cm⁻¹": [330, 430, 600]}]}], "bonds_by_method_Å": {"N#1–C#3": {"r²SCAN": 1.421, "HSE06": 1.415, "PBEsol": 1.415, "RPBE": 1.424}, "P#2–N#1": {"r²SCAN": 1.567, "HSE06": 1.567, "PBEsol": 1.58, "RPBE": 1.582}}, "host_crystal": {"primitive_cell_Å": ["3.0779 0.0000 0.0000", "-1.5390 2.6655 0.0000", "0.0000 0.0000 10.0772"], "supercell_matrices": {"96 sites": [[4, 2, 0], [-2, 2, 0], [1, 2, 1]]}}, "run_times": ["r²SCAN relaxation, force constants and local modes, in VASP, in the small cell (97 atoms): 3,995 s on 16 vCPUs (AMD EPYC).", "HSE06 relaxation and displacements, in VASP, in the small cell (97 atoms): 1,236 s on 32 vCPUs (AMD EPYC).", "PBEsol relaxation and displacements, in VASP, in the small cell (97 atoms): 400 s on 16 vCPUs (Intel Xeon).", "RPBE relaxation and displacements, in VASP, in the small cell (97 atoms): 436 s on 16 vCPUs (AMD EPYC).", "r²SCAN single point at another spin, in VASP, in the small cell (97 atoms): 167 s on 16 vCPUs (AMD EPYC)."]}